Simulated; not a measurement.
{"material": "Pm-3m YbHg(111) on C2/m MnPS₃(001)", "family": "metals on semiconductors and insulators", "design": {"substrate": "MnPS3", "film": "YbHg", "fit": 1}, "method": "One abrupt interface between two stoichiometric slabs in vacuum, at 0 K, with the film strained to the substrate. Indices are on the axes of each space group's standard setting. Each crystal was relaxed beforehand in r²SCAN+rVV10 in VASP. The learned potential PET-MAD ranked its faces and endings, and with D3 chose the arrangement, and but for magnetic metals and some other magnets set the film's thinning and inner displacements and each slab's far face, which DFT holds as they are. r²SCAN+rVV10 in our DFT code (PAW, 480 eV, dipole correction) relaxed up to 6 Å on each side of the interface, and the same atoms of each slab alone, for up to three pairs of endings. The values are those of the pair with the highest work of separation less the cost of its two cuts, which is the potential's less what the bare slabs gain in DFT. Band edges are those of the unstrained bulk crystals in HSE06, plus any spin–orbit shift from r²SCAN in VASP, lined up by the atoms' potentials in each slab's middle, and followed to the interface along any field there.", "check_against_measurements": {"summary": "The barriers were compared with published measurements on 249 pairs, whatever face was measured and with a pair's two barriers related by its measured gap, and were 0.45 eV off for electrons and 0.53 for holes (root mean square), with the largest misses on wide gaps. Their differences between two substrates under one metal beat predicting none, though for electrons only narrowly without the gaps of over 5 eV, but those between two metals on one substrate didn't: they were 0.44 eV off against 0.38, though 70% of those measured at 0.2 eV or more had the right sign. The works were compared with those of 62 pairs, mostly from liquid drops on ceramics or glass and then raised by 28% (the median by which the solid metals' calculated surface energies exceed their liquids' measured surface tensions), and were 0.76 J/m² too high on average, most of all on nitrides, SiC and diamond, and their differences were worse than predicting none (1.04 against 0.54 J/m²). The dipole is unchecked. Where two metals' barriers were calculated to differ by 0.65 eV or more, the measured difference was typically a third of that, so a ranking of metals is the calculation's, and may not hold in real contacts. The 25 electron barriers that were calculated at 0.6 eV or less, with 1.5 eV or more for holes, were 0.5 eV too low on average. About a fifth of the library was added after this comparison: most of its magnets, ordered alloys and semimetals, every crystal of over 24 atoms, and those with Pr, Nd or a noble gas. Eleven electron barriers with those metals, seven of them Cr's, were then 0.77 eV off, or 0.43 without Cr on BN, which was 2.2 eV too low. Three more were stopped unfinished.", "properties": {"electron barrier": {"bar": "missed, with an error in a change of substrate of 0.63 eV, against a bar of 0.40 and 1.31 for predicting no change", "least_change_taken_as_resolved": "0.65 eV"}, "hole barrier": {"bar": "missed, with an error in a change of substrate of 0.80 eV, against a bar of 0.40 and 1.71 for predicting no change", "least_change_taken_as_resolved": "0.8 eV"}}, "failed": {"a barrier's change between two metals on one substrate": "an error of 0.44 eV, against a bar of 0.40 and 0.38 for predicting no change", "work of separation": "an error in a change of 1.04 J/m², against a bar of 0.45 and 0.54 for predicting no change"}}, "warnings": ["HSE06 can miss a magnet's gap by over 1 eV. It makes those of iron(III)'s and chromium(III)'s oxides too wide, and those of manganese(II)'s compounds too narrow.", "Nothing tests how far the two crystals would react in time, or whether this interface could be grown. Other faces, endings or oxygen contents can give very different values."], "caution": "Some of these results are doubtful; see the notes after them.", "substrate": {"formula": "MnPS3", "space_group": "C2/m", "lattice_lengths_A": [6.027, 10.438, 6.794], "face": "(001)", "cells_in_the_ending": 1, "outer_planes_before_relaxing": "S₃, P at 0.5 Å, Mn₂ at 1.6 Å, P at 2.7 Å", "on_the_relaxed_bare_face": "each element's outermost atom lies at a depth of 0.0 Å for S, 0.5 Å for P and 1.6 Å for Mn", "space_group_note": "The group is that without the spins. The cell was relaxed in a magnetic order of lower symmetry.", "hse06_gap_eV": 2.99, "r2scan_rvv10_gap_without_spin_orbit_coupling_eV": 1.91, "spin_orbit_coupling_included": false, "bare_ionisation_energy_eV": 6.69, "bare_electron_affinity_eV": 3.7}, "film": {"formula": "YbHg", "space_group": "Pm-3m", "lattice_lengths_A": [3.637, 3.637, 3.637], "face": "(111)", "cells_in_the_ending": 1, "outer_planes_before_relaxing": "Yb, Hg at 1.0 Å, Yb at 2.1 Å", "on_the_relaxed_bare_face": "each element's outermost atom lies at a depth of 0.0 Å for Yb and 1.0 Å for Hg", "note": "The lattice lengths are the unstrained crystal's, and the bare levels the strained film's.", "bare_work_function_eV": 2.73}, "fit": "4 cells of YbHg(111) on 3 of MnPS₃(001), with [1-10] along [010], in 94.4 Å² and 138 atoms; the film is strained by +1.5% and +1.5% in the plane and −0.6% along its normal", "values": {"electron_barrier_eV": 0.55, "hole_barrier_eV": 2.44, "work_of_separation_J_per_m2": 0.9, "shortest_distance_across_A": 2.76, "interface_dipole_eV": -1.52}, "standard_errors": {}, "definitions": {"electron_barrier_eV": "The substrate's conduction edge less the Fermi level.", "hole_barrier_eV": "The Fermi level less the substrate's valence edge.", "work_of_separation_J_per_m2": "The energy to part the interface into two relaxed slabs, with the film still strained.", "shortest_distance_across_A": "The shortest distance between an atom of the substrate and one of the film.", "interface_dipole_eV": "How far joining raises the film's levels against the substrate's, from where a common vacuum level puts them."}, "search": ["the learned potential PET-MAD, with D3's dispersion, relaxed 32 placings of 2 pairs of endings, and has a work of separation of 0.92 J/m² for this one", "MnPS₃ ends, before relaxing and in one cell of its face, in S₃, P at 0.5 Å, Mn₂ at 1.6 Å, P at 2.7 Å", "YbHg ends, before relaxing and in one cell of its face, in Yb, Hg at 1.0 Å, Yb at 2.1 Å", "the potential has no spin, and was given Mg in place of Mn and Ca in place of Yb", "in the search, magnetic MnPS₃ kept its bulk's structure throughout"], "other_endings": ["1 more pair of endings gave no result in DFT"], "bonding": "shortest distance across 2.76 Å (Yb–S, the film's atom first); contacts within 1.17 times their covalent radii and 0.7 Å of both atoms' shortest: Yb–S 10.6 per nm² at 2.76–3.39 Å, Yb–P 2.1 per nm² at 2.80–3.36 Å", "magnetism": ["bulk MnPS₃ is antiferromagnetic, with 4.4 µB on Mn, which came lowest from 10 collinear starts in VASP's r²SCAN before it was relaxed, though another nearly ties with it; longer and non-collinear orders weren't tried, and the real crystal's may differ", "in our DFT code's spheres, which differ from VASP's, its magnetic atoms nearest the interface have 4.2 µB on Mn, against 4.3 µB on Mn at the bare face; inside the slab they have 4.3 µB on Mn", "MnPS₃'s cells are counted as magnetic ones, and its slab's moments needn't cancel", "with spins started as in the bulk, the joined cell has 0.0 µB, and its parts 0.0"], "moments_of_the_structures_atoms_bohr_magnetons": [0.0, -0.0, 0.0, 0.0, 4.33, -4.33, -0.0, 0.0, 0.0, -0.0, -0.0, 0.0, 0.0, 0.0, 4.33, -4.33, -0.0, 0.0, 0.0, -0.0, -0.0, 0.0, -0.0, 0.0, 4.19, -4.19, -0.0, -0.0, -0.0, 0.0, 0.0, -0.0, -0.0, -0.0, 4.33, -4.33, 0.0, -0.0, 0.0, -0.0, -0.0, 0.0, 0.0, -0.0, 4.33, -4.33, 0.0, -0.0, 0.0, -0.0, -0.0, -0.0, 0.0, 0.0, 4.22, -4.22, 0.0, -0.0, 0.0, 0.0, 0.0, -0.0, 0.0, 0.0, 4.33, -4.33, -0.0, -0.0, 0.0, -0.0, -0.0, 0.0, -0.0, 0.0, 4.33, -4.33, 0.0, 0.0, 0.0, -0.0, -0.0, 0.0, -0.0, 0.0, 4.16, -4.16, 0.0, -0.0, 0.0, 0.0, 0.0, -0.0, -0.0, 0.0, -0.0, 0.0, 0.0, -0.0, -0.0, -0.0, -0.0, -0.0, 0.0, 0.0, 0.0, -0.0, 0.0, 0.0, -0.0, -0.0, -0.0, 0.0, -0.0, 0.0, -0.0, -0.0, -0.0, 0.0, -0.0, 0.0, 0.0, 0.0, -0.0, -0.0, 0.0, -0.0, -0.0, -0.0, -0.0, 0.0, -0.0, 0.0, 0.0, -0.0, -0.0, -0.0, -0.0, 0.0], "structure": {"cell_A": [[0.0, 10.438, 0.0], [-9.041, 5.219, 0.0], [0.0, 0.0, 44.8]], "symbols": "S S S P Mn Mn P S S S S S S P Mn Mn P S S S S S S P Mn Mn P S S S S S S P Mn Mn P S S S S S S P Mn Mn P S S S S S S P Mn Mn P S S S S S S P Mn Mn P S S S S S S P Mn Mn P S S S S S S P Mn Mn P S S S Hg Yb Hg Yb Hg Yb Hg Yb Hg Yb Hg Yb Hg Yb Hg Yb Hg Yb Hg Yb Hg Yb Hg Yb Hg Yb Hg Yb Hg Yb Hg Yb Hg Yb Hg Yb Hg Yb Hg Yb Hg Yb Hg Yb Hg Yb Hg Yb", "substrate_atoms": 90, "positions_from_the_learned_potential_A": [[-9.02, 13.96, 7.09], [-3.0, 6.92, 7.09], [-8.95, 10.44, 7.1], [-6.99, 10.44, 7.61], [-3.98, 8.69, 8.71], [-0.96, 6.96, 8.71], [-0.96, 10.44, 9.8], [-5.03, 10.44, 10.32], [-7.97, 12.13, 10.32], [-1.94, 8.74, 10.32], [-4.02, 8.74, 13.59], [-1.01, 6.92, 13.59], [-6.96, 10.44, 13.59], [-1.98, 5.22, 14.11], [-1.99, 8.69, 15.2], [-8.01, 12.18, 15.2], [-5.0, 10.44, 16.3], [-3.04, 10.44, 16.81], [-2.97, 6.92, 16.82], [-8.99, 13.96, 16.82], [-2.03, 8.74, 20.08], [-8.06, 12.13, 20.08], [-1.96, 5.22, 20.09], [-9.04, 10.44, 20.6], [0.0, 8.69, 21.7], [-3.01, 6.96, 21.7], [-3.02, 10.44, 22.8], [-1.06, 10.44, 23.31], [-0.98, 6.92, 23.32], [-3.99, 8.74, 23.32], [-6.01, 8.74, 7.09], [-9.02, 6.92, 7.09], [-5.93, 5.22, 7.1], [-3.97, 5.22, 7.61], [-0.96, 3.48, 8.71], [-6.99, 6.96, 8.71], [-6.99, 10.44, 9.8], [-2.02, 5.22, 10.32], [-4.95, 6.92, 10.32], [-7.97, 8.74, 10.32], [-1.01, 3.52, 13.59], [-7.04, 6.92, 13.59], [-3.95, 5.22, 13.59], [-8.01, 5.22, 14.11], [-8.01, 8.69, 15.2], [-5.0, 6.96, 15.2], [-1.99, 5.22, 16.3], [-0.03, 5.22, 16.81], [-8.99, 6.92, 16.82], [-5.98, 8.74, 16.82], [-8.06, 8.74, 20.08], [-5.05, 6.92, 20.08], [-7.99, 5.22, 20.09], [-6.02, 5.22, 20.6], [-6.03, 8.69, 21.7], [0.0, 1.74, 21.7], [-0.0, 5.22, 22.8], [-7.08, 10.44, 23.31], [-7.01, 6.92, 23.32], [-0.98, 3.52, 23.32], [-3.0, 3.52, 7.09], [-6.01, 12.13, 7.09], [-2.92, 10.44, 7.1], [-0.96, 10.44, 7.61], [-6.99, 13.91, 8.71], [-3.98, 12.18, 8.71], [-3.98, 5.22, 9.8], [-8.04, 5.22, 10.32], [-1.94, 1.7, 10.32], [-4.95, 3.52, 10.32], [-7.04, 13.96, 13.59], [-4.02, 12.13, 13.59], [-0.93, 10.44, 13.59], [-5.0, 10.44, 14.11], [-5.0, 3.48, 15.2], [-1.99, 1.74, 15.2], [-8.02, 5.22, 16.3], [-6.06, 5.22, 16.81], [-5.98, 12.13, 16.82], [-2.97, 3.52, 16.82], [-5.05, 3.52, 20.08], [-2.03, 1.7, 20.08], [-4.97, 10.44, 20.09], [-3.01, 10.44, 20.6], [-3.01, 3.48, 21.7], [-6.03, 12.18, 21.7], [-6.03, 5.22, 22.8], [-4.07, 5.22, 23.31], [-3.99, 12.13, 23.32], [-7.01, 13.96, 23.32], [-2.21, 8.92, 37.71], [-0.7, 6.31, 36.79], [-8.24, 8.92, 35.71], [-2.22, 8.92, 34.57], [-0.71, 6.31, 33.58], [-8.24, 8.92, 32.42], [-2.22, 8.92, 31.38], [-0.69, 6.29, 30.31], [-8.24, 8.93, 28.89], [-2.22, 8.93, 28.27], [-0.7, 6.3, 27.15], [-3.57, 6.67, 25.73], [-2.21, 3.7, 37.71], [-0.7, 1.09, 36.79], [-8.24, 14.14, 35.71], [-2.22, 3.7, 34.57], [-0.71, 1.1, 33.58], [-8.24, 14.14, 32.42], [-2.22, 3.7, 31.38], [-0.69, 1.12, 30.32], [-8.25, 14.15, 29.0], [-2.24, 3.73, 28.08], [-0.68, 1.13, 27.18], [-3.64, 11.37, 26.01], [-6.73, 11.53, 37.71], [-5.23, 8.92, 36.79], [-3.72, 6.32, 35.71], [-6.74, 11.53, 34.57], [-5.23, 8.92, 33.58], [-3.72, 6.31, 32.42], [-6.74, 11.53, 31.38], [-5.26, 8.92, 30.32], [-3.72, 6.32, 29.03], [-6.73, 11.58, 28.1], [-5.26, 8.93, 27.19], [-8.12, 8.78, 25.66], [-6.73, 6.31, 37.71], [-5.23, 3.7, 36.79], [-3.72, 11.53, 35.71], [-6.74, 6.31, 34.57], [-5.23, 3.7, 33.58], [-3.72, 11.53, 32.42], [-6.74, 6.31, 31.38], [-5.24, 3.71, 30.29], [-3.73, 11.55, 29.17], [-6.72, 6.28, 28.12], [-5.24, 3.73, 27.01], [-8.66, 14.18, 25.68]], "relaxed_positions_A": [[-9.02, 13.96, 7.09], [-3.0, 6.92, 7.09], [-8.95, 10.44, 7.1], [-6.99, 10.44, 7.61], [-3.98, 8.69, 8.71], [-0.96, 6.96, 8.71], [-0.96, 10.44, 9.8], [-5.03, 10.44, 10.32], [-7.97, 12.13, 10.32], [-1.94, 8.74, 10.32], [-4.02, 8.74, 13.59], [-1.01, 6.92, 13.59], [-6.96, 10.44, 13.59], [-1.98, 5.22, 14.11], [-1.99, 8.69, 15.2], [-8.01, 12.18, 15.2], [-5.0, 10.44, 16.3], [-3.04, 10.44, 16.81], [-2.97, 6.92, 16.82], [-8.99, 13.96, 16.82], [-2.06, 8.77, 20.21], [-8.04, 12.11, 20.15], [-1.95, 5.18, 20.16], [-9.03, 10.42, 20.68], [-0.0, 8.71, 21.62], [-3.04, 6.97, 21.62], [-2.95, 10.33, 23.41], [-0.77, 10.35, 23.29], [-1.0, 6.94, 23.4], [-4.06, 8.44, 23.29], [-6.01, 8.74, 7.09], [-9.02, 6.92, 7.09], [-5.93, 5.22, 7.1], [-3.97, 5.22, 7.61], [-0.96, 3.48, 8.71], [-6.99, 6.96, 8.71], [-6.99, 10.44, 9.8], [-2.02, 5.22, 10.32], [-4.95, 6.92, 10.32], [-7.97, 8.74, 10.32], [-1.01, 3.52, 13.59], [-7.04, 6.92, 13.59], [-3.95, 5.22, 13.59], [-8.01, 5.22, 14.11], [-8.01, 8.69, 15.2], [-5.0, 6.96, 15.2], [-1.99, 5.22, 16.3], [-0.03, 5.22, 16.81], [-8.99, 6.92, 16.82], [-5.98, 8.74, 16.82], [-8.06, 8.73, 20.17], [-5.06, 6.91, 20.05], [-7.98, 5.23, 20.06], [-6.03, 5.22, 20.6], [-5.98, 8.67, 21.71], [-0.01, 1.68, 21.71], [-0.01, 5.23, 22.91], [-7.09, 10.42, 23.47], [-7.03, 6.94, 23.34], [-0.98, 3.52, 23.45], [-3.0, 3.52, 7.09], [-6.01, 12.13, 7.09], [-2.92, 10.44, 7.1], [-0.96, 10.44, 7.61], [-6.99, 13.91, 8.71], [-3.98, 12.18, 8.71], [-3.98, 5.22, 9.8], [-8.04, 5.22, 10.32], [-1.94, 1.7, 10.32], [-4.95, 3.52, 10.32], [-7.04, 13.96, 13.59], [-4.02, 12.13, 13.59], [-0.93, 10.44, 13.59], [-5.0, 10.44, 14.11], [-5.0, 3.48, 15.2], [-1.99, 1.74, 15.2], [-8.02, 5.22, 16.3], [-6.06, 5.22, 16.81], [-5.98, 12.13, 16.82], [-2.97, 3.52, 16.82], [-5.05, 3.53, 20.07], [-2.04, 1.63, 20.27], [-4.92, 10.41, 20.27], [-3.0, 10.41, 21.02], [-3.05, 3.41, 21.69], [-5.96, 12.17, 21.69], [-6.04, 5.22, 22.84], [-4.04, 5.2, 23.3], [-4.13, 12.37, 23.27], [-7.02, 13.92, 23.3], [-2.21, 8.94, 37.47], [-0.71, 6.33, 36.55], [-8.24, 8.94, 35.47], [-2.22, 8.94, 34.33], [-0.72, 6.33, 33.34], [-8.25, 8.94, 32.18], [-2.22, 8.94, 31.13], [-0.71, 6.32, 30.14], [-8.25, 8.95, 28.93], [-2.23, 8.97, 28.1], [-0.71, 6.33, 27.0], [-3.57, 6.74, 25.61], [-2.21, 3.72, 37.47], [-0.71, 1.11, 36.55], [-8.24, 14.16, 35.47], [-2.22, 3.72, 34.33], [-0.72, 1.11, 33.34], [-8.25, 14.16, 32.18], [-2.22, 3.72, 31.13], [-0.71, 1.12, 30.15], [-8.26, 14.19, 28.92], [-2.23, 3.75, 27.97], [-0.71, 1.13, 27.03], [-3.7, 11.49, 25.85], [-6.73, 11.55, 37.47], [-5.23, 8.94, 36.55], [-3.72, 6.33, 35.47], [-6.74, 11.55, 34.33], [-5.24, 8.94, 33.34], [-3.73, 6.33, 32.18], [-6.74, 11.55, 31.13], [-5.25, 8.94, 30.16], [-3.74, 6.36, 28.92], [-6.76, 11.58, 27.98], [-5.24, 8.95, 27.05], [-8.15, 8.8, 25.7], [-6.73, 6.33, 37.47], [-5.23, 3.72, 36.55], [-3.72, 11.55, 35.47], [-6.74, 6.33, 34.33], [-5.24, 3.72, 33.34], [-3.73, 11.55, 32.18], [-6.74, 6.33, 31.13], [-5.24, 3.73, 30.12], [-3.74, 11.58, 29.01], [-6.73, 6.31, 27.99], [-5.24, 3.74, 26.93], [-8.66, 14.21, 25.59]], "largest_force_eV_per_A": 0.069}, "notes_on_the_results": {"known_limit": "Against measurements of liquid metals on crystals with a gap, this method's works of separation did worse than predicting no change. They are those of ideal, clean faces, and can be many times the measured ones, above all on diamond, SiC and nitrides. "}, "run_times": ["structure search with the learned potential PET-MAD and D3 (138 atoms): 187 s on 16 vCPUs (AMD EPYC).", "r²SCAN+rVV10 potentials and edges of a bulk crystal in our DFT code (10 atoms): 22 s on 16 vCPUs (AMD EPYC).", "HSE06 band edges of a bulk crystal in our DFT code (10 atoms): 52 s on 16 vCPUs (AMD EPYC).", "r²SCAN+rVV10 relaxation of a slab in our DFT code (138 atoms): 4,430 s on 60 vCPUs (Intel Xeon).", "r²SCAN+rVV10 relaxation of a slab in our DFT code, 3 runs (48 to 138 atoms): 530 to 12,938 s each on 16 vCPUs (AMD EPYC, Intel Xeon).", "r²SCAN+rVV10 single point of a slab in our DFT code (138 atoms): 3,105 s on 60 vCPUs (Intel Xeon).", "r²SCAN+rVV10 relaxation of a slab in our DFT code (90 atoms): 71 s on 16 vCPUs (AMD EPYC).", "r²SCAN+rVV10 single point of a slab in our DFT code (90 atoms): 107 s on 16 vCPUs (AMD EPYC).", "r²SCAN+rVV10 single point of a slab in our DFT code, 2 runs (48 atoms): 692 to 762 s each on 16 vCPUs (Intel Xeon).", "r²SCAN+rVV10 relaxation of a slab in our DFT code, with no result: 4,312 s on 60 vCPUs (Intel Xeon).", "a step, with no result as it stopped with an error, 4 runs: 7,694 to 13,322 s each on 16 vCPUs (AMD EPYC, Intel Xeon)."]}